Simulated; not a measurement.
{"formula": "Fr2KScCl6", "space_group": "Fm-3m", "property": "Bader charges", "method": {"name": "r²SCAN+rVV10, with Bader's analysis of the density", "program": "our DFT code", "known_error": "In our tests on over 100 crystals, our DFT code's and VASP's mean charges of an element differed by 0.01 e in the median, and by about 0.3 e at most, in perchlorates, where our DFT code's match a calculation with all the electrons."}, "notes": ["A Bader charge is not an oxidation state: in a salt it's usually smaller, and in an alloy it also counts how the atoms share the space.", "Our own script averages the atoms' charges, and gives any maximum of the density on a bond between two like atoms of a non-metal or metalloid to those atoms.", "The values leave out spin–orbit coupling.", "The remaining notes are on the crystal's structure and ground state.", "Nearly all the compounds of Fr from which the hull is built are copies of like elements' compounds, so a missing competing phase is likelier than usual.", "The gap of a halide in r²SCAN+rVV10 is typically 25 to 35% too narrow, by our tests."], "values": {"mean_charges_e": {"Fr": 0.9, "K": 0.84, "Sc": 2.02, "Cl": -0.78}, "mean_basin_volumes_Å3": {"Fr": 44.2, "K": 19.0, "Sc": 9.5, "Cl": 33.8}}, "structure": {"cell": {"a": 10.854}, "sites": [["Fr", "8c", 0.25, 0.25, 0.25], ["K", "4a", 0, 0, 0], ["Sc", "4b", 0.5, 0.5, 0.5], ["Cl", "24e", 0.2714, 0, 0]], "relaxed_in": "r²SCAN+rVV10", "starting_structure": "a guess, made by putting other elements into another crystal's structure, with its cell estimated from like compounds, by learned potentials and a fit to DFT's volumes"}, "ground_state": {"method": "r²SCAN+rVV10", "program": "our DFT code", "energy_above_hull_meV_per_atom": 0, "magnetic_order": "none"}, "run_times": {"this_property": ["Our DFT code, r²SCAN+rVV10 single point with Bader charges (10 atoms, 5×5×5 k-mesh): 30 s on 4 vCPUs (Intel Xeon)."]}}